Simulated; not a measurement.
{"material": "Fm-3m Pt(111) on Cm ScAl₃N₄(010) [wurtzite (11-20)]", "family": "metals on semiconductors and insulators", "design": {"substrate": "ScAl3N4", "film": "Pt", "fit": 1}, "method": "One abrupt interface between two stoichiometric slabs in vacuum, at 0 K, with the film strained to the substrate. Indices are on the axes of each space group's standard setting. Each crystal was relaxed beforehand in r²SCAN+rVV10 in VASP. The learned potential PET-MAD ranked its faces and endings, and with D3 chose the arrangement, and but for magnetic metals and some other magnets set the film's thinning and inner displacements and each slab's far face, which DFT holds as they are. r²SCAN+rVV10 in our DFT code (PAW, 480 eV, dipole correction) relaxed up to 6 Å on each side of the interface, and the same atoms of each slab alone, for up to three pairs of endings. The values are those of the pair with the highest work of separation less the cost of its two cuts, which is the potential's less what the bare slabs gain in DFT. Band edges are those of the unstrained bulk crystals in HSE06, plus any spin–orbit shift from r²SCAN in VASP, lined up by the atoms' potentials in each slab's middle, and followed to the interface along any field there.", "check_against_measurements": {"summary": "The barriers were compared with published measurements on 249 pairs, whatever face was measured and with a pair's two barriers related by its measured gap, and were 0.45 eV off for electrons and 0.53 for holes (root mean square), with the largest misses on wide gaps. Their differences between two substrates under one metal beat predicting none, though for electrons only narrowly without the gaps of over 5 eV, but those between two metals on one substrate didn't: they were 0.44 eV off against 0.38, though 70% of those measured at 0.2 eV or more had the right sign. The works were compared with those of 62 pairs, mostly from liquid drops on ceramics or glass and then raised by 28% (the median by which the solid metals' calculated surface energies exceed their liquids' measured surface tensions), and were 0.76 J/m² too high on average, most of all on nitrides, SiC and diamond, and their differences were worse than predicting none (1.04 against 0.54 J/m²). The dipole is unchecked. Where two metals' barriers were calculated to differ by 0.65 eV or more, the measured difference was typically a third of that, so a ranking of metals is the calculation's, and may not hold in real contacts. The 25 electron barriers that were calculated at 0.6 eV or less, with 1.5 eV or more for holes, were 0.5 eV too low on average. About a fifth of the library was added after this comparison: most of its magnets, ordered alloys and semimetals, every crystal of over 24 atoms, and those with Pr, Nd or a noble gas. Eleven electron barriers with those metals, seven of them Cr's, were then 0.77 eV off, or 0.43 without Cr on BN, which was 2.2 eV too low. Three more were stopped unfinished.", "properties": {"electron barrier": {"bar": "missed, with an error in a change of substrate of 0.63 eV, against a bar of 0.40 and 1.31 for predicting no change", "least_change_taken_as_resolved": "0.65 eV"}, "hole barrier": {"bar": "missed, with an error in a change of substrate of 0.80 eV, against a bar of 0.40 and 1.71 for predicting no change", "least_change_taken_as_resolved": "0.8 eV"}}, "failed": {"a barrier's change between two metals on one substrate": "an error of 0.44 eV, against a bar of 0.40 and 0.38 for predicting no change", "work of separation": "an error in a change of 1.04 J/m², against a bar of 0.45 and 0.54 for predicting no change"}}, "known_limit": "Against measurements of liquid metals on crystals with a gap, this method's works of separation did worse than predicting no change. They are those of ideal, clean faces, and can be many times the measured ones, above all on diamond, SiC and nitrides. Our DFT code often warns that a k-mesh, which is shifted off Γ, lacks the crystal's symmetry. For 107 bulk crystals with that warning, the HSE06 gaps were within 0.1 eV of VASP's. Its effect on the slabs is untested.", "warnings": ["ScAl₃N₄ is a small ordered cell, which stands for a crystal whose mixed atoms are usually disordered. Its gap and band edges may differ from a random one's by a few tenths of an eV.", "Nothing tests whether the two crystals would react, or whether this interface could be grown. Other faces, endings or oxygen contents can give very different values."], "substrate": {"formula": "ScAl3N4", "space_group": "Cm", "lattice_lengths_A": [11.554, 3.202, 5.592], "face": "(010)", "cells_in_the_ending": 1, "outer_planes_before_relaxing": "ScAl₃N₄, ScAl₃N₄ at 1.6 Å", "hse06_gap_eV": 5.04, "r2scan_rvv10_gap_without_spin_orbit_coupling_eV": 4.23, "spin_orbit_coupling_included": false, "bare_ionisation_energy_eV": 6.02, "bare_electron_affinity_eV": 0.98}, "film": {"formula": "Pt", "space_group": "Fm-3m", "lattice_lengths_A": [3.935, 3.935, 3.935], "face": "(111)", "cells_in_the_ending": 1, "outer_planes_before_relaxing": "Pt, Pt at 2.3 Å", "note": "The lattice lengths are the unstrained crystal's, and the bare levels the strained film's.", "bare_work_function_eV": 5.76}, "fit": "8 cells of Pt(111) on 1 of ScAl₃N₄(010), with [10-1] along [001], in 56.5 Å² and 144 atoms; the film is strained by +4.9% and +0.5% in the plane and −3.2% along its normal", "values": {"electron_barrier_eV": 2.97, "hole_barrier_eV": 2.07, "work_of_separation_J_per_m2": 2.78, "shortest_distance_across_A": 2.02, "interface_dipole_eV": 1.8}, "standard_errors": {}, "definitions": {"electron_barrier_eV": "The substrate's conduction edge less the Fermi level.", "hole_barrier_eV": "The Fermi level less the substrate's valence edge.", "work_of_separation_J_per_m2": "The energy to part the interface into two relaxed slabs, with the film still strained.", "shortest_distance_across_A": "The shortest distance between an atom of the substrate and one of the film.", "interface_dipole_eV": "How far joining raises the film's levels against the substrate's, from where a common vacuum level puts them."}, "search": ["the learned potential PET-MAD, with D3's dispersion, relaxed 32 placings, and has a work of separation of 2.74 J/m² for this one", "ScAl₃N₄ ends, before relaxing and in one cell of its face, in ScAl₃N₄, ScAl₃N₄ at 1.6 Å", "ScAl₃N₄'s indices are on its ordered cell's axes, and its (010) is the (11-20) face of its parent wurtzite"], "other_endings": [], "bonding": "shortest distance across 2.02 Å (Pt–N, the film's atom first); contacts within 1.17 times their covalent radii and 0.7 Å of both atoms' shortest: Pt–N 7.1 per nm² at 2.02–2.15 Å, Pt–Al 10.6 per nm² at 2.48–2.84 Å, Pt–Sc 5.3 per nm² at 2.55–2.84 Å", "structure": {"cell_A": [[5.592, 0.0, 0.0], [0.0, 10.111, 0.0], [0.0, 0.0, 44.8]], "symbols": "Sc Al Al Al N N N N Sc Al Al Al N N N N Sc Al Al Al N N N N Sc Al Al Al N N N N Sc Al Al Al N N N N Sc Al Al Al N N N N Sc Al Al Al N N N N Sc Al Al Al N N N N Sc Al Al Al N N N N Sc Al Al Al N N N N Sc Al Al Al N N N N Sc Al Al Al N N N N Pt Pt Pt Pt Pt Pt Pt Pt Pt Pt Pt Pt Pt Pt Pt Pt Pt Pt Pt Pt Pt Pt Pt Pt Pt Pt Pt Pt Pt Pt Pt Pt Pt Pt Pt Pt Pt Pt Pt Pt Pt Pt Pt Pt Pt Pt Pt Pt", "substrate_atoms": 96, "positions_from_the_learned_potential_A": [[2.72, 4.99, 6.97], [4.48, 2.71, 7.55], [3.01, 0.13, 7.42], [4.41, 7.66, 7.45], [4.64, 4.47, 7.25], [2.86, 1.93, 7.34], [4.55, 9.41, 7.05], [2.78, 6.93, 7.33], [0.03, 10.06, 8.65], [1.87, 7.6, 8.79], [5.57, 5.1, 8.74], [1.83, 2.55, 8.79], [2.0, 9.51, 8.78], [0.0, 7.06, 8.8], [1.73, 4.41, 8.66], [0.01, 2.03, 8.84], [2.77, 5.04, 10.32], [4.69, 2.62, 10.43], [2.84, 0.04, 10.39], [4.64, 7.6, 10.42], [4.78, 4.52, 10.39], [2.82, 2.01, 10.4], [4.58, 9.48, 10.32], [2.78, 7.12, 10.41], [0.0, 10.11, 11.98], [1.91, 7.68, 11.98], [0.04, 5.11, 11.98], [1.86, 2.54, 11.98], [2.0, 9.58, 11.98], [0.04, 7.07, 11.98], [1.76, 4.41, 11.98], [0.0, 2.08, 11.98], [2.8, 5.05, 13.58], [4.7, 2.63, 13.58], [2.83, 0.05, 13.58], [4.66, 7.6, 13.58], [4.79, 4.53, 13.58], [2.84, 2.01, 13.58], [4.55, 9.47, 13.58], [2.8, 7.13, 13.58], [0.0, 10.11, 15.18], [1.91, 7.68, 15.18], [0.04, 5.11, 15.18], [1.86, 2.54, 15.18], [2.0, 9.58, 15.18], [0.04, 7.07, 15.18], [1.76, 4.41, 15.18], [0.0, 2.08, 15.18], [2.8, 5.05, 16.78], [4.7, 2.63, 16.78], [2.83, 0.05, 16.78], [4.66, 7.6, 16.78], [4.79, 4.53, 16.78], [2.84, 2.01, 16.78], [4.55, 9.47, 16.78], [2.8, 7.13, 16.78], [0.0, 10.11, 18.38], [1.91, 7.68, 18.38], [0.04, 5.11, 18.38], [1.86, 2.54, 18.38], [2.0, 9.58, 18.38], [0.04, 7.07, 18.38], [1.76, 4.41, 18.38], [0.0, 2.08, 18.38], [2.79, 5.04, 20.0], [4.7, 2.62, 19.96], [2.83, 0.05, 19.98], [4.65, 7.6, 19.96], [4.79, 4.52, 19.97], [2.83, 2.01, 19.97], [4.55, 9.47, 19.98], [2.8, 7.12, 19.96], [5.58, 10.11, 21.6], [1.89, 7.66, 21.53], [0.04, 5.09, 21.56], [1.85, 2.55, 21.56], [1.97, 9.57, 21.55], [0.03, 7.05, 21.55], [1.77, 4.42, 21.64], [5.59, 2.07, 21.55], [2.79, 5.04, 23.29], [4.67, 2.6, 23.14], [2.79, 0.04, 23.16], [4.63, 7.6, 23.12], [4.75, 4.48, 23.13], [2.83, 1.98, 23.13], [4.49, 9.45, 23.18], [2.81, 7.1, 23.1], [5.42, 10.05, 24.84], [1.88, 7.67, 24.62], [5.59, 5.09, 24.67], [1.83, 2.46, 24.67], [1.82, 9.53, 24.65], [0.12, 6.97, 24.57], [1.69, 4.32, 24.82], [0.04, 1.95, 24.61], [1.57, 6.23, 37.83], [0.17, 5.36, 35.62], [2.96, 7.02, 33.45], [1.55, 6.17, 31.26], [0.18, 5.3, 29.03], [0.07, 7.04, 26.7], [0.17, 3.7, 37.83], [4.36, 2.83, 35.62], [1.57, 4.49, 33.45], [0.17, 3.64, 31.27], [4.37, 2.77, 29.07], [4.37, 4.5, 26.77], [4.37, 6.23, 37.83], [2.97, 5.36, 35.62], [0.17, 7.02, 33.45], [4.36, 6.12, 31.28], [2.95, 5.26, 29.1], [2.93, 6.93, 26.78], [2.97, 3.7, 37.83], [1.57, 2.83, 35.62], [4.36, 4.49, 33.45], [2.96, 3.6, 31.28], [1.54, 2.8, 29.04], [1.65, 4.49, 26.84], [1.57, 1.17, 37.83], [0.17, 0.3, 35.62], [2.96, 1.96, 33.45], [1.56, 1.11, 31.27], [0.19, 0.29, 29.04], [0.04, 2.06, 26.74], [0.18, 8.76, 37.83], [4.36, 7.89, 35.62], [1.57, 9.55, 33.45], [0.18, 8.69, 31.26], [4.38, 7.71, 29.11], [4.31, 9.41, 27.05], [4.37, 1.17, 37.83], [2.97, 0.3, 35.62], [0.17, 1.96, 33.45], [4.37, 1.09, 31.28], [2.94, 0.26, 29.14], [2.93, 1.89, 26.83], [2.97, 8.76, 37.83], [1.57, 7.89, 35.62], [4.36, 9.55, 33.45], [2.97, 8.65, 31.27], [1.55, 7.84, 29.02], [1.67, 9.54, 26.79]], "relaxed_positions_A": [[2.72, 4.99, 6.97], [4.48, 2.71, 7.55], [3.01, 0.13, 7.42], [4.41, 7.66, 7.45], [4.64, 4.47, 7.25], [2.86, 1.93, 7.34], [4.55, 9.41, 7.05], [2.78, 6.93, 7.33], [0.03, 10.06, 8.65], [1.87, 7.6, 8.79], [5.57, 5.1, 8.74], [1.83, 2.55, 8.79], [2.0, 9.51, 8.78], [0.0, 7.06, 8.8], [1.73, 4.41, 8.66], [0.01, 2.03, 8.84], [2.77, 5.04, 10.32], [4.69, 2.62, 10.43], [2.84, 0.04, 10.39], [4.64, 7.6, 10.42], [4.78, 4.52, 10.39], [2.82, 2.01, 10.4], [4.58, 9.48, 10.32], [2.78, 7.12, 10.41], [0.0, 10.11, 11.98], [1.91, 7.68, 11.98], [0.04, 5.11, 11.98], [1.86, 2.54, 11.98], [2.0, 9.58, 11.98], [0.04, 7.07, 11.98], [1.76, 4.41, 11.98], [0.0, 2.08, 11.98], [2.8, 5.05, 13.58], [4.7, 2.63, 13.58], [2.83, 0.05, 13.58], [4.66, 7.6, 13.58], [4.79, 4.53, 13.58], [2.84, 2.01, 13.58], [4.55, 9.47, 13.58], [2.8, 7.13, 13.58], [0.0, 10.11, 15.18], [1.91, 7.68, 15.18], [0.04, 5.11, 15.18], [1.86, 2.54, 15.18], [2.0, 9.58, 15.18], [0.04, 7.07, 15.18], [1.76, 4.41, 15.18], [0.0, 2.08, 15.18], [2.8, 5.05, 16.78], [4.7, 2.63, 16.78], [2.83, 0.05, 16.78], [4.66, 7.6, 16.78], [4.79, 4.53, 16.78], [2.84, 2.01, 16.78], [4.55, 9.47, 16.78], [2.8, 7.13, 16.78], [0.0, 10.11, 18.38], [1.91, 7.68, 18.38], [0.04, 5.11, 18.38], [1.86, 2.54, 18.38], [2.0, 9.58, 18.38], [0.04, 7.07, 18.38], [1.76, 4.41, 18.38], [0.0, 2.08, 18.38], [2.79, 5.03, 20.01], [4.7, 2.62, 19.97], [2.83, 0.05, 19.98], [4.65, 7.6, 19.97], [4.79, 4.52, 19.97], [2.83, 2.02, 19.98], [4.56, 9.48, 19.99], [2.8, 7.11, 19.96], [5.57, 10.09, 21.62], [1.89, 7.66, 21.54], [0.03, 5.09, 21.57], [1.84, 2.54, 21.56], [1.97, 9.56, 21.56], [0.03, 7.05, 21.56], [1.76, 4.42, 21.65], [5.59, 2.05, 21.56], [2.78, 5.02, 23.31], [4.67, 2.58, 23.15], [2.77, 0.03, 23.17], [4.63, 7.58, 23.13], [4.74, 4.47, 23.12], [2.83, 1.97, 23.14], [4.48, 9.43, 23.2], [2.81, 7.07, 23.1], [5.4, 10.02, 24.87], [1.88, 7.64, 24.63], [5.56, 5.08, 24.68], [1.83, 2.46, 24.68], [1.79, 9.5, 24.64], [0.13, 6.95, 24.57], [1.65, 4.32, 24.83], [0.05, 1.92, 24.6], [1.58, 6.28, 37.83], [0.18, 5.41, 35.62], [2.97, 7.07, 33.45], [1.57, 6.21, 31.27], [0.2, 5.32, 29.05], [0.06, 7.06, 26.71], [0.18, 3.75, 37.83], [4.37, 2.89, 35.62], [1.57, 4.55, 33.45], [0.17, 3.67, 31.28], [4.36, 2.79, 29.08], [4.38, 4.51, 26.81], [4.37, 6.28, 37.83], [2.97, 5.41, 35.62], [0.17, 7.07, 33.45], [4.37, 6.15, 31.3], [2.97, 5.29, 29.11], [2.91, 6.97, 26.8], [2.98, 3.75, 37.83], [1.57, 2.89, 35.62], [4.37, 4.55, 33.45], [2.96, 3.64, 31.29], [1.53, 2.82, 29.06], [1.66, 4.51, 26.85], [1.58, 1.23, 37.83], [0.18, 0.36, 35.62], [2.97, 2.02, 33.45], [1.56, 1.15, 31.28], [0.21, 0.32, 29.06], [0.02, 2.04, 26.75], [0.18, 8.81, 37.83], [4.37, 7.94, 35.62], [1.57, 9.6, 33.45], [0.19, 8.74, 31.26], [4.39, 7.7, 29.13], [4.33, 9.41, 27.11], [4.37, 1.23, 37.83], [2.97, 0.36, 35.62], [0.17, 2.02, 33.45], [4.37, 1.12, 31.29], [2.94, 0.3, 29.14], [2.91, 1.94, 26.85], [2.98, 8.81, 37.83], [1.57, 7.94, 35.62], [4.37, 9.6, 33.45], [2.98, 8.7, 31.27], [1.56, 7.87, 29.04], [1.7, 9.57, 26.79]], "largest_force_eV_per_A": 0.036}, "run_times": ["structure search with the learned potential PET-MAD and D3 (144 atoms): 332 s on 16 vCPUs (AMD EPYC).", "r²SCAN+rVV10 potentials and edges of a bulk crystal in our DFT code (8 atoms): 4 s on 16 vCPUs (AMD EPYC).", "HSE06 band edges of a bulk crystal in our DFT code (8 atoms): 8 s on 16 vCPUs (AMD EPYC).", "r²SCAN+rVV10 relaxation of a slab in our DFT code, 3 runs (48 to 144 atoms): 75 to 356 s each on 16 vCPUs (AMD EPYC, Intel Xeon).", "r²SCAN+rVV10 single point of a slab in our DFT code, 3 runs (48 to 144 atoms): 70 to 321 s each on 16 vCPUs (AMD EPYC, Intel Xeon)."]}